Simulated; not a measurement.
{"property": "nucleation of a metal on a surface: a small cluster, flat against heaped", "metal": "Au", "atoms": 2, "substrate": "Al(111)", "series": ["Au clusters on Al(111), by the number of atoms", "Clusters of 2 atoms on Al(111), by the metal", "Clusters of 2 Au atoms, by the substrate"], "slab": "The slab was cut from the bulk crystal, and its lowest 32 atoms are held. Its cell has 64 atoms.", "method": "Plane-wave PAW DFT, with a dipole correction, a 3×3 k-mesh and 0.15 eV of Gaussian smearing, from which the energies are extrapolated to none. r²SCAN+rVV10 (cutoff 450 eV) chose the structures. RPBE (420 eV) and PBEsol (420 eV) relaxed those again wherever they give a value, with no wider search. Each of these has its own lattice constant. In the DFT code each final energy had a search for lower electronic states with collinear spins, which doesn't try every magnetic order. There is no spin–orbit, zero-point or thermal term, and no vibrations were calculated. The free atom is in each method's lowest state, which needn't be the real atom's.", "search": "The learned potentials PET-MAD-S v1.6.0 and PET-OMat-S v1.0.0 (with D3) relaxed 200 random, grown and altered starts, and any that split or came within 4.3 Å of its periodic image was dropped. r²SCAN+rVV10 at 450 eV on a 2×2 k-mesh shifted off Γ began to relax 9 of their low structures, and went on with 5, of which 2 had the full settings. A potential also chose some of the relaxations' steps, but every structure here ends on DFT's own forces (at most 0.06 eV/Å, or 0.08 in the other relaxed methods).", "definitions": "A cluster is heaped if an atom sits on top of others, or stands over 1.2 Å above one and clearly further from the slab, so an upright one counts. Any other is called flat, and can be tilted, puckered or even three-dimensional. Either may be a saddle. One under which a bond of the slab has parted counts apart, as reacted. Reactions, alloying and defects weren't searched for. But for their difference, the energies are of the lower of flat and heaped, and a positive binding is a gain.", "known_errors": "This method missed our own marks against measurements. In r²SCAN+rVV10, dimers' binding on metals had a median error of 47% (0.09 eV; always guessing the measured median gives 34%), too strong in 6 of 14, with the right sign in 10 of 11 changes over 0.1 eV. Lone atoms' binding, nearly all on metals, had a median error of 26% (0.53 eV; always guessing the measured median gives 15%), too strong in 21 of 26, with the right sign in 48 of 62 changes over 0.1 eV. Whether the flat cluster of six is the lower gave the observed wetting in 50 of 59 pairs, and wrongly said 'wets' in 9 and 'does not wet' in 0, while guessing that metals alone are wetted gets 50. No nitride, silica or passivated face was among these. A search of twice the effort from another seed, on 25 random pairs of this sort, ended over 0.1 eV lower for 8 of 129 structures and as much higher for 1 (by at most 1.2 eV, or 11% of that one's binding against free atoms). It found 6 forms that the first hadn't, and missed 3. With a denser mesh (and a metal one layer thicker) or a wider sheet, the binding per atom of 12 clusters of four against free atoms moved by at most 0.09 eV (2%). Heaped less flat moved by at most 0.11 eV (10% of its mean size), but for one case whose new search missed the lowest heap, by 2.0 eV.", "energies_eV": {"heaped less flat, for the whole cluster (positive if flat is lower)": {"r²SCAN+rVV10": 1.64, "RPBE": 1.19, "PBEsol": 1.71}, "binding per atom, against lone adatoms": {"r²SCAN+rVV10": 0.1, "RPBE": 0.03, "PBEsol": 0.1}, "binding of the last atom, against a lone adatom": {"r²SCAN+rVV10": 0.19, "RPBE": 0.06, "PBEsol": 0.2}, "energy per atom over the bulk metal": {"r²SCAN+rVV10": 0.02, "RPBE": -0.45, "PBEsol": -0.14}, "binding per atom, against free atoms": {"r²SCAN+rVV10": 3.79, "RPBE": 2.91, "PBEsol": 3.87}}, "agreement_on_the_sign": {"heaped less flat, for the whole cluster (positive if flat is lower)": "all 3 methods agree", "binding per atom, against lone adatoms": "too close to tell, as a value is within 0.04 eV of zero"}, "structures_in_r²SCAN+rVV10": {"surface_cell_ang": [[11.28, 0.0], [5.64, 9.77]], "flat": {"shape": "a line", "raised_atoms": 0, "distances_between_neighbours_ang": [2.81], "each_atom's_nearest_in_the_slab_ang": ["Al 2.49, Al 2.50, Al 2.54", "Al 2.49, Al 2.50, Al 2.54"], "heights_over_the_clean_slab's_highest_atom_but_H_ang": [1.82, 1.82], "largest_move_of_a_slab_atom_but_H_ang": 0.15, "atoms'_Hirshfeld_moments_muB": [0.0, 0.0], "moment_of_the_cell_muB": 0.0, "work_function_eV": 4.29, "binding_within_the_cluster_lifted_off_and_frozen_eV": 2.03, "binding_of_that_frozen_cluster_to_the_slab_eV": 5.56, "distance_to_its_periodic_image_ang": 8.5, "atoms_from_its_middle_ang": ["Au -1.40 0.00 0.00", "Au 1.40 0.00 0.00"], "nearest_slab_atoms_ang": ["Al -1.43 1.71 -1.82", "Al 1.43 1.71 -1.82", "Al 2.93 -0.91 -1.76", "Al -2.93 -0.91 -1.76", "Al 0.00 -1.00 -1.87"]}, "heaped": {"shape": "a line", "raised_atoms": 1, "distances_between_neighbours_ang": [2.52], "each_atom's_nearest_in_the_slab_ang": ["Al 4.60", "Al 2.48, Al 2.48, Al 2.49"], "heights_over_the_clean_slab's_highest_atom_but_H_ang": [4.32, 1.8], "largest_move_of_a_slab_atom_but_H_ang": 0.09, "atoms'_Hirshfeld_moments_muB": [0.0, 0.0], "moment_of_the_cell_muB": 0.0, "work_function_eV": 4.78, "binding_within_the_cluster_lifted_off_and_frozen_eV": 2.45, "binding_of_that_frozen_cluster_to_the_slab_eV": 3.5, "distance_to_its_periodic_image_ang": 11.3, "atoms_from_its_middle_ang": ["Au -0.09 0.02 1.26", "Au 0.09 -0.02 -1.26"], "nearest_slab_atoms_ang": ["Al -1.38 -0.89 -3.06", "Al 0.11 1.70 -3.05", "Al 1.60 -0.88 -3.04"]}}, "lone_adatom": {"binding_against_the_free_atom_eV": {"r²SCAN+rVV10": 3.7, "RPBE": 2.88, "PBEsol": 3.77}, "in_r²SCAN+rVV10": {"each_atom's_nearest_in_the_slab_ang": ["Al 2.49, Al 2.49, Al 2.49"], "heights_over_the_clean_slab's_highest_atom_but_H_ang": [1.8], "largest_move_of_a_slab_atom_but_H_ang": 0.13, "atoms'_Hirshfeld_moments_muB": [0.0], "moment_of_the_cell_muB": 0.0, "work_function_eV": 4.21}}, "free_atom's_unpaired_electrons": {"r²SCAN+rVV10": 1.0, "RPBE": 1.0, "PBEsol": 1.0}, "bulk_metal_cohesive_energy_eV": {"r²SCAN+rVV10": 3.82, "RPBE": 2.46, "PBEsol": 3.73}, "clean_slab_in_r²SCAN+rVV10": {"work_function_eV": 4.14}, "run_times": ["search for a cluster's structures on the learned potential PET-MAD-S v1.6.0, 2 runs (65 to 66 atoms): 180 to 273 s each on 8 vCPUs (AMD EPYC).", "search for a cluster's structures on the learned potential PET-OMat-S v1.0.0, 2 runs (65 to 66 atoms): 58 to 152 s each on 8 vCPUs (AMD EPYC, Intel Xeon).", "r²SCAN+rVV10 points of a first look at a cluster (first steps chosen on PET-MAD-S v1.6.0, corrected to them), in the DFT code, 7 runs (65 to 66 atoms): 59 to 117 s each on 8 vCPUs (AMD EPYC 9755, Intel Xeon).", "r²SCAN+rVV10 points of a first look at a cluster (first steps chosen on PET-OMat-S v1.0.0, corrected to them), in the DFT code, 6 runs (65 to 66 atoms): 28 to 79 s each on 8 vCPUs (AMD EPYC, AMD EPYC 9755, Intel Xeon).", "r²SCAN+rVV10 points that relax a cluster, with the search for lower states (first steps chosen on PET-OMat-S v1.0.0, corrected to them), in the DFT code, 4 runs (65 to 66 atoms): 217 to 412 s each on 16 vCPUs (AMD EPYC 9755, Intel Xeon, Intel Xeon 6975P-C).", "RPBE points that relax a cluster, with the search for lower states (first steps chosen on PET-OMat-S v1.0.0, corrected to them), in the DFT code, 3 runs (65 to 66 atoms): 100 to 116 s each on 16 vCPUs (AMD EPYC 9755, Intel Xeon).", "PBEsol points that relax a cluster, with the search for lower states (first steps chosen on PET-OMat-S v1.0.0, corrected to them), in the DFT code, 3 runs (65 to 66 atoms): 70 to 289 s each on 16 vCPUs (AMD EPYC 9755, Intel Xeon).", "r²SCAN+rVV10 single points of a cluster lifted off its slab, with the search for lower states, in the DFT code, 2 runs (2 atoms): 36 to 44 s each on 8 vCPUs (AMD EPYC 9755, Intel Xeon).", "r²SCAN+rVV10 relaxation of a bulk metal in the DFT code, 2 runs (1 atoms): 7 to 8 s each on 8 vCPUs (AMD EPYC).", "r²SCAN+rVV10 relaxation of a clean slab (64 atoms): 83 s on 16 vCPUs (AMD EPYC).", "test of whether clusters break a slab's bonds, on the learned potential PET-MAD-S v1.6.0 (68 atoms): 81 s on 4 vCPUs (Intel Xeon).", "test of whether clusters break a slab's bonds, on the learned potential PET-OMat-S v1.0.0 (68 atoms): 50 s on 4 vCPUs (Intel Xeon).", "RPBE relaxation of a bulk metal in the DFT code, 2 runs (1 atoms): 6 to 7 s each on 8 vCPUs (AMD EPYC).", "RPBE relaxation of a clean slab, 2 runs (64 atoms): 8 to 51 s each on 16 vCPUs (AMD EPYC).", "PBEsol relaxation of a bulk metal in the DFT code, 2 runs (1 atoms): 5 to 7 s each on 8 vCPUs (AMD EPYC).", "PBEsol relaxation of a clean slab, 2 runs (64 atoms): 7 to 42 s each on 16 vCPUs (AMD EPYC).", "r²SCAN+rVV10 single point of a clean slab, with the search for lower states, in the DFT code (64 atoms): 96 s on 16 vCPUs (AMD EPYC).", "r²SCAN+rVV10 states of a free atom in the DFT code (1 atoms): 21 s on 8 vCPUs (AMD EPYC).", "RPBE single point of a clean slab, with the search for lower states, in the DFT code (64 atoms): 65 s on 16 vCPUs (AMD EPYC).", "RPBE states of a free atom in the DFT code (1 atoms): 9 s on 8 vCPUs (AMD EPYC).", "PBEsol single point of a clean slab, with the search for lower states, in the DFT code (64 atoms): 65 s on 16 vCPUs (AMD EPYC).", "PBEsol states of a free atom in the DFT code (1 atoms): 10 s on 8 vCPUs (AMD EPYC)."]}